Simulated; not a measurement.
{"material": "I4₁/amd Mo₂N(001) on Pnma SrZrO₃(010)", "family": "metals on semiconductors and insulators", "design": {"substrate": "SrZrO3", "film": "Mo2N", "fit": 1}, "method": "One abrupt interface between two stoichiometric slabs in vacuum, at 0 K, with the film strained to the substrate. Indices are on the axes of each space group's standard setting. Each crystal was relaxed beforehand in r²SCAN+rVV10 in VASP. The learned potential PET-MAD ranked its faces and endings, and with D3 chose the arrangement, and but for magnetic metals and some other magnets set the film's thinning and inner displacements and each slab's far face, which DFT holds as they are. r²SCAN+rVV10 in our DFT code (PAW, 480 eV, dipole correction) relaxed up to 6 Å on each side of the interface, and the same atoms of each slab alone, for up to three pairs of endings. The values are those of the pair with the highest work of separation less the cost of its two cuts, which is the potential's less what the bare slabs gain in DFT. Band edges are those of the unstrained bulk crystals in HSE06, plus any spin–orbit shift from r²SCAN in VASP, lined up by the atoms' potentials in each slab's middle, and followed to the interface along any field there.", "check_against_measurements": {"summary": "The barriers were compared with published measurements on 249 pairs, whatever face was measured and with a pair's two barriers related by its measured gap, and were 0.45 eV off for electrons and 0.53 for holes (root mean square), with the largest misses on wide gaps. Their differences between two substrates under one metal beat predicting none, though for electrons only narrowly without the gaps of over 5 eV, but those between two metals on one substrate didn't: they were 0.44 eV off against 0.38, though 70% of those measured at 0.2 eV or more had the right sign. The works were compared with those of 62 pairs, mostly from liquid drops on ceramics or glass and then raised by 28% (the median by which the solid metals' calculated surface energies exceed their liquids' measured surface tensions), and were 0.76 J/m² too high on average, most of all on nitrides, SiC and diamond, and their differences were worse than predicting none (1.04 against 0.54 J/m²). The dipole is unchecked. Where two metals' barriers were calculated to differ by 0.65 eV or more, the measured difference was typically a third of that, so a ranking of metals is the calculation's, and may not hold in real contacts. The 25 electron barriers that were calculated at 0.6 eV or less, with 1.5 eV or more for holes, were 0.5 eV too low on average. About a fifth of the library was added after this comparison: most of its magnets, ordered alloys and semimetals, every crystal of over 24 atoms, and those with Pr, Nd or a noble gas. Eleven electron barriers with those metals, seven of them Cr's, were then 0.77 eV off, or 0.43 without Cr on BN, which was 2.2 eV too low. Three more were stopped unfinished.", "properties": {"electron barrier": {"bar": "missed, with an error in a change of substrate of 0.63 eV, against a bar of 0.40 and 1.31 for predicting no change", "least_change_taken_as_resolved": "0.65 eV"}, "hole barrier": {"bar": "missed, with an error in a change of substrate of 0.80 eV, against a bar of 0.40 and 1.71 for predicting no change", "least_change_taken_as_resolved": "0.8 eV"}}, "failed": {"a barrier's change between two metals on one substrate": "an error of 0.44 eV, against a bar of 0.40 and 0.38 for predicting no change", "work of separation": "an error in a change of 1.04 J/m², against a bar of 0.45 and 0.54 for predicting no change"}}, "known_limit": "Against measurements of liquid metals on crystals with a gap, this method's works of separation did worse than predicting no change. They are those of ideal, clean faces, and can be many times the measured ones, above all on diamond, SiC and nitrides.", "warnings": ["Nothing tests how far the two crystals would react in time, or whether this interface could be grown. Other faces, endings or oxygen contents can give very different values."], "substrate": {"formula": "SrZrO3", "space_group": "Pnma", "lattice_lengths_A": [5.826, 8.203, 5.782], "face": "(010)", "cells_in_the_ending": 1, "outer_planes_before_relaxing": "O₂, Zr₂ at 0.3 Å, O₂ at 0.6 Å, Sr₂O₂ at 2.4 Å", "on_the_relaxed_bare_face": "each element's outermost atom lies at a depth of 0.0 Å for O, 0.3 Å for Zr and 2.1 Å for Sr", "hse06_gap_eV": 5.3, "r2scan_rvv10_gap_without_spin_orbit_coupling_eV": 4.28, "spin_orbit_coupling_included": true, "bare_ionisation_energy_eV": 6.74, "bare_electron_affinity_eV": 1.43}, "film": {"formula": "Mo2N", "space_group": "I4_1/amd", "lattice_lengths_A": [4.255, 4.255, 7.913], "face": "(001)", "cells_in_the_ending": 1, "outer_planes_before_relaxing": "Mo₂N, Mo₂N at 2.1 Å", "on_the_relaxed_bare_face": "each element's outermost atom lies at a depth of 0.0 Å for N and 0.4 Å for Mo", "note": "The lattice lengths are the unstrained crystal's, and the bare levels the strained film's.", "bare_work_function_eV": 3.81}, "fit": "2 cells of Mo₂N(001) on 1 of SrZrO₃(010), with [1-10] along [001], in 33.7 Å² and 86 atoms; the film is strained by −3.2% and −3.9% in the plane and +6.3% along its normal", "values": {"electron_barrier_eV": 1.43, "hole_barrier_eV": 3.87, "work_of_separation_J_per_m2": 2.56, "shortest_distance_across_A": 2.14, "interface_dipole_eV": 0.94}, "standard_errors": {}, "definitions": {"electron_barrier_eV": "The substrate's conduction edge less the Fermi level.", "hole_barrier_eV": "The Fermi level less the substrate's valence edge.", "work_of_separation_J_per_m2": "The energy to part the interface into two relaxed slabs, with the film still strained.", "shortest_distance_across_A": "The shortest distance between an atom of the substrate and one of the film.", "interface_dipole_eV": "How far joining raises the film's levels against the substrate's, from where a common vacuum level puts them."}, "search": ["the learned potential PET-MAD, with D3's dispersion, relaxed 32 placings of 2 pairs of endings, and has a work of separation of 2.57 J/m² for this one", "SrZrO₃ ends, before relaxing and in one cell of its face, in O₂, Zr₂ at 0.3 Å, O₂ at 0.6 Å, Sr₂O₂ at 2.4 Å", "Mo₂N ends, before relaxing and in one cell of its face, in Mo₂N, Mo₂N at 2.1 Å"], "other_endings": ["in the same DFT with SrZrO₃ ending in Sr₂O₂, O₂ at 1.7 Å, Zr₂ at 2.1 Å, O₂ at 2.4 Å, which ranks 1.35 J/m² behind: electron barrier 0.88 eV, hole barrier 4.42 eV, dipole +2.96 eV and work of separation 1.21 J/m², with a bare ionisation energy of 5.27 eV for SrZrO₃ and Mo–O nearest across (its joined cell's furthest atom, of Sr, moved 0.27 Å)"], "bonding": "shortest distance across 2.14 Å (Mo–O, the film's atom first); contacts within 1.17 times their covalent radii and 0.7 Å of both atoms' shortest: Mo–O 11.9 per nm² at 2.14–2.34 Å, Mo–Zr 5.9 per nm² at 3.02 Å", "structure": {"cell_A": [[5.782, 0.0, 0.0], [0.0, 5.826, 0.0], [0.0, 0.0, 44.8]], "symbols": "Sr Sr O O O O Zr Zr O O Sr Sr O O O O Zr Zr O O Sr Sr O O O O Zr Zr O O Sr Sr O O O O Zr Zr O O Sr Sr O O O O Zr Zr O O Mo N Mo Mo N Mo Mo N Mo Mo N Mo Mo N Mo Mo N Mo Mo N Mo Mo N Mo Mo N Mo Mo N Mo Mo N Mo Mo N Mo", "substrate_atoms": 50, "positions_from_the_learned_potential_A": [[3.01, 0.24, 6.96], [5.67, 3.15, 6.96], [3.27, 2.74, 6.81], [5.4, 5.65, 6.81], [1.16, 1.74, 8.56], [1.73, 4.65, 8.56], [0.01, 0.02, 8.81], [2.88, 2.93, 8.81], [4.62, 4.08, 9.11], [4.06, 1.17, 9.11], [2.91, 5.64, 10.92], [5.76, 2.73, 10.92], [2.48, 3.03, 10.91], [0.41, 0.12, 10.91], [4.12, 1.24, 12.63], [4.55, 4.15, 12.63], [2.89, 2.91, 12.95], [0.0, 0.0, 12.95], [1.66, 4.59, 13.26], [1.23, 1.67, 13.26], [2.86, 0.18, 15.0], [0.04, 3.09, 15.0], [3.31, 2.81, 15.0], [5.36, 5.72, 15.0], [1.23, 1.67, 16.73], [1.66, 4.59, 16.73], [0.0, 0.0, 17.05], [2.89, 2.91, 17.05], [4.55, 4.15, 17.36], [4.12, 1.24, 17.36], [2.93, 5.65, 19.1], [5.75, 2.74, 19.1], [2.47, 3.02, 19.1], [0.42, 0.11, 19.1], [4.08, 1.2, 20.9], [4.59, 4.12, 20.89], [2.86, 2.9, 21.14], [0.02, 5.81, 21.14], [1.74, 4.66, 21.42], [1.15, 1.75, 21.42], [2.92, 0.1, 23.26], [5.75, 3.01, 23.26], [3.18, 2.84, 23.19], [5.49, 5.75, 23.19], [1.44, 1.47, 25.1], [1.44, 4.38, 25.12], [5.77, 0.02, 25.24], [2.89, 2.93, 25.24], [4.33, 4.39, 25.27], [4.34, 1.47, 25.27], [2.93, 5.8, 37.62], [4.31, 1.49, 37.99], [2.87, 2.93, 37.63], [1.44, 1.47, 35.86], [2.87, 0.0, 35.58], [1.42, 4.39, 35.73], [2.89, 2.91, 33.51], [1.43, 1.46, 33.71], [2.88, 0.01, 33.44], [4.33, 1.47, 31.66], [2.88, 2.92, 31.37], [4.33, 4.38, 31.59], [2.88, 0.0, 29.35], [4.32, 1.46, 29.57], [2.88, 2.92, 29.25], [1.44, 1.47, 27.4], [2.88, 0.01, 27.24], [1.44, 4.38, 27.41], [0.04, 2.89, 37.62], [1.42, 4.41, 37.99], [5.76, 0.02, 37.63], [4.33, 4.38, 35.86], [5.76, 2.92, 35.58], [4.31, 1.47, 35.73], [5.78, 0.0, 33.51], [4.32, 4.38, 33.71], [5.77, 2.92, 33.44], [1.44, 4.38, 31.66], [5.77, 0.01, 31.37], [1.44, 1.47, 31.59], [5.77, 2.92, 29.35], [1.43, 4.37, 29.55], [0.0, 0.02, 29.25], [4.33, 4.38, 27.43], [5.78, 2.93, 27.24], [4.34, 1.47, 27.42]], "relaxed_positions_A": [[3.01, 0.24, 6.96], [5.67, 3.15, 6.96], [3.27, 2.74, 6.81], [5.4, 5.65, 6.81], [1.16, 1.74, 8.56], [1.73, 4.65, 8.56], [0.01, 0.02, 8.81], [2.88, 2.93, 8.81], [4.62, 4.08, 9.11], [4.06, 1.17, 9.11], [2.91, 5.64, 10.92], [5.76, 2.73, 10.92], [2.48, 3.03, 10.91], [0.41, 0.12, 10.91], [4.12, 1.24, 12.63], [4.55, 4.15, 12.63], [2.89, 2.91, 12.95], [0.0, 0.0, 12.95], [1.66, 4.59, 13.26], [1.23, 1.67, 13.26], [2.86, 0.18, 15.0], [0.04, 3.09, 15.0], [3.31, 2.81, 15.0], [5.36, 5.72, 15.0], [1.23, 1.67, 16.73], [1.66, 4.59, 16.73], [0.0, 0.0, 17.05], [2.89, 2.91, 17.05], [4.55, 4.15, 17.36], [4.12, 1.24, 17.36], [2.93, 5.65, 19.1], [5.75, 2.74, 19.1], [2.47, 3.02, 19.1], [0.42, 0.11, 19.1], [4.09, 1.21, 20.89], [4.58, 4.13, 20.87], [2.87, 2.9, 21.14], [0.02, 5.81, 21.14], [1.73, 4.65, 21.43], [1.16, 1.74, 21.43], [2.92, 0.09, 23.28], [5.75, 3.0, 23.28], [3.2, 2.86, 23.19], [5.48, 5.75, 23.19], [1.44, 1.47, 25.11], [1.44, 4.38, 25.15], [5.77, 0.02, 25.24], [2.9, 2.93, 25.24], [4.33, 4.39, 25.29], [4.34, 1.47, 25.28], [2.93, 5.81, 37.62], [4.32, 1.5, 37.99], [2.87, 2.94, 37.63], [1.45, 1.48, 35.86], [2.88, 0.01, 35.58], [1.42, 4.39, 35.73], [2.89, 2.92, 33.51], [1.44, 1.47, 33.71], [2.89, 0.02, 33.44], [4.33, 1.47, 31.7], [2.89, 2.93, 31.33], [4.33, 4.39, 31.56], [2.88, 0.02, 29.37], [4.33, 1.47, 29.59], [2.88, 2.92, 29.19], [1.44, 1.48, 27.44], [2.89, 0.02, 27.26], [1.44, 4.39, 27.41], [0.04, 2.9, 37.62], [1.43, 4.41, 37.99], [5.76, 0.03, 37.63], [4.34, 4.39, 35.86], [5.77, 2.92, 35.58], [4.31, 1.48, 35.73], [5.78, 0.01, 33.51], [4.33, 4.38, 33.71], [5.78, 2.93, 33.44], [1.44, 4.39, 31.7], [5.78, 0.02, 31.34], [1.44, 1.48, 31.56], [5.78, 2.93, 29.37], [1.44, 4.39, 29.57], [-0.0, 0.02, 29.19], [4.33, 4.39, 27.46], [5.78, 2.93, 27.26], [4.34, 1.48, 27.42]], "largest_force_eV_per_A": 0.078}, "run_times": ["structure search with the learned potential PET-MAD and D3 (86 atoms): 305 s on 16 vCPUs (AMD EPYC).", "r²SCAN+rVV10 potentials and edges of a bulk crystal in our DFT code (20 atoms): 7 s on 16 vCPUs (AMD EPYC).", "HSE06 band edges of a bulk crystal in our DFT code (20 atoms): 8 s on 60 vCPUs (AMD EPYC).", "r²SCAN+rVV10 relaxation of a slab in our DFT code, 5 runs (36 to 86 atoms): 50 to 543 s each on 16 vCPUs (AMD EPYC, Intel Xeon).", "r²SCAN+rVV10 single point of a slab in our DFT code, 5 runs (36 to 86 atoms): 36 to 208 s each on 16 vCPUs (AMD EPYC)."]}